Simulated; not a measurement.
{"property": "nucleation of a metal on a surface: a small cluster, flat against heaped", "metal": "Rh", "atoms": 6, "substrate": "bare hexagonal La₂O₃(0001)", "series": ["Rh clusters on bare hexagonal La₂O₃(0001), by the number of atoms", "Clusters of 6 atoms on bare hexagonal La₂O₃(0001), by the metal", "Clusters of 6 Rh atoms, by the substrate"], "slab": "The slab was cut from the bulk crystal, with 2 layers of five planes, of which the lowest is held. Its back is bare and relaxed. Its cell has 90 atoms.", "method": "Plane-wave PAW DFT, with a dipole correction, a 2×2 k-mesh and 0.03 eV of Gaussian smearing, from which the energies are extrapolated to none. r²SCAN+rVV10 (cutoff 570 eV) chose the structures. PBEsol (510 eV) and rev-vdW-DF2 (510 eV) relaxed those again wherever they give a value, with no wider search. All are on r²SCAN+rVV10's lattice. HSE06+D3(BJ) (510 eV) gives single points on r²SCAN+rVV10's structures. In the DFT code each final energy had a search for lower electronic states with collinear spins, which doesn't try every magnetic order. There is no spin–orbit, zero-point or thermal term, and no vibrations were calculated. The free atom is in each method's lowest state, which needn't be the real atom's.", "search": "The learned potentials PET-MAD-S v1.6.0 and PET-OMat-S v1.0.0 (with D3) and a third one relaxed 490 random, grown and altered starts, and any that split or came within 4.3 Å of its periodic image was dropped. r²SCAN+rVV10 at 450 eV on a 1×1 k-mesh shifted off Γ began to relax 26 of their low structures, and went on with 9, of which 4 had the full settings. A potential also chose some of the relaxations' steps, but every structure here ends on DFT's own forces (at most 0.06 eV/Å, or 0.08 in the other relaxed methods).", "definitions": "A cluster is heaped if an atom sits on top of others, or stands over 1.2 Å above one and clearly further from the slab, so an upright one counts. Any other is called flat, and can be tilted, puckered or even three-dimensional. Either may be a saddle. One under which a bond of the slab has parted counts apart, as reacted. Reactions, alloying and defects weren't searched for. But for their difference, the energies are of the lower of flat and heaped, and a positive binding is a gain.", "known_errors": "This method missed our own marks against measurements. In r²SCAN+rVV10, dimers' binding on metals had a median error of 47% (0.09 eV; always guessing the measured median gives 34%), too strong in 6 of 14, with the right sign in 10 of 11 changes over 0.1 eV. Lone atoms' binding, nearly all on metals, had a median error of 26% (0.53 eV; always guessing the measured median gives 15%), too strong in 21 of 26, with the right sign in 48 of 62 changes over 0.1 eV. Whether the flat cluster of six is the lower gave the observed wetting in 50 of 59 pairs, and wrongly said 'wets' in 9 and 'does not wet' in 0, while guessing that metals alone are wetted gets 50. No nitride, silica or passivated face was among these. A search of twice the effort from another seed, on 25 random pairs of this sort, ended over 0.1 eV lower for 8 of 129 structures and as much higher for 1 (by at most 1.2 eV, or 11% of that one's binding against free atoms). It found 6 forms that the first hadn't, and missed 3. With a denser mesh (and a metal one layer thicker) or a wider sheet, the binding per atom of 12 clusters of four against free atoms moved by at most 0.09 eV (2%). Heaped less flat moved by at most 0.11 eV (10% of its mean size), but for one case whose new search missed the lowest heap, by 2.0 eV.", "energies_eV": {"heaped less flat, for the whole cluster (positive if flat is lower)": {"r²SCAN+rVV10": -1.02, "PBEsol": -1.35, "rev-vdW-DF2": -1.24, "HSE06+D3(BJ)": -0.85}, "binding per atom, against lone adatoms": {"r²SCAN+rVV10": 1.47, "PBEsol": 1.6, "rev-vdW-DF2": 1.55, "HSE06+D3(BJ)": 1.23}, "binding of the last atom, against a lone adatom": {"r²SCAN+rVV10": 2.21, "PBEsol": 2.32, "rev-vdW-DF2": 2.22}, "energy per atom over the bulk metal": {"r²SCAN+rVV10": 1.91, "PBEsol": 1.96, "rev-vdW-DF2": 1.89}, "binding per atom, against free atoms": {"r²SCAN+rVV10": 3.88, "PBEsol": 4.71, "rev-vdW-DF2": 4.23, "HSE06+D3(BJ)": 3.36}, "binding against two clusters, of 4 and 2 atoms": {"r²SCAN+rVV10": 3.42, "PBEsol": 3.69, "rev-vdW-DF2": 3.38, "HSE06+D3(BJ)": 2.85}, "binding against two clusters, of 3 and 3 atoms": {"r²SCAN+rVV10": 3.55, "PBEsol": 4.55, "rev-vdW-DF2": 4.21}}, "agreement_on_the_sign": {"heaped less flat, for the whole cluster (positive if flat is lower)": "all 4 methods agree", "binding per atom, against lone adatoms": "all 4 methods agree"}, "structures_in_r²SCAN+rVV10": {"surface_cell_ang": [[11.79, 0.0], [-5.89, 10.21]], "flat": {"shape": "planar", "raised_atoms": 0, "distances_between_neighbours_ang": [2.49, 2.51, 2.53, 2.53, 2.54, 2.55, 2.56, 2.57, 2.59], "each_atom's_nearest_in_the_slab_ang": ["O 2.46", "O 2.07", "O 2.07", "O 2.05", "O 2.09", "O 2.06"], "heights_over_the_clean_slab's_highest_atom_but_H_ang": [1.42, 1.85, 1.8, 1.68, 1.8, 1.7], "largest_move_of_a_slab_atom_but_H_ang": 1.04, "bader_charge_e": -0.04, "atoms'_Hirshfeld_moments_muB": [1.2, 1.2, 1.4, 1.1, 1.4, 1.2], "moment_of_the_cell_muB": 8.0, "highest_filled_and_lowest_empty_level_on_the_mesh_from_the_vacuum_eV": [-4.64, -4.2], "binding_within_the_cluster_lifted_off_and_frozen_eV": 14.28, "binding_of_that_frozen_cluster_to_the_slab_eV": 7.98, "distance_to_its_periodic_image_ang": 6.7, "atoms_from_its_middle_ang": ["Rh -0.24 -0.36 -0.29", "Rh -1.37 1.89 0.14", "Rh 1.15 1.72 0.09", "Rh -2.79 -0.16 -0.03", "Rh 2.32 -0.48 0.09", "Rh 0.94 -2.61 -0.01"], "nearest_slab_atoms_ang": ["O -4.27 -0.63 -1.37", "O 1.70 -3.95 -1.37", "O 1.75 2.98 -1.44", "O -2.24 2.99 -1.39", "O 3.75 -0.57 -1.42", "O -0.30 -0.54 -2.74", "La 1.75 -1.69 -2.51", "La -2.26 -1.78 -2.30", "La -0.28 1.80 -2.49", "La -4.13 1.69 -2.14"]}, "heaped": {"shape": "three-dimensional", "raised_atoms": 1, "distances_between_neighbours_ang": [2.41, 2.42, 2.45, 2.5, 2.51, 2.51, 2.52, 2.57, 2.61, 2.68, 2.97, 3.29], "each_atom's_nearest_in_the_slab_ang": ["O 2.15", "O 2.02", "O 2.06", "O 2.08", "O 2.05", "La 4.36"], "heights_over_the_clean_slab's_highest_atom_but_H_ang": [1.1, 1.74, 1.76, 1.72, 1.86, 3.33], "largest_move_of_a_slab_atom_but_H_ang": 1.04, "bader_charge_e": -0.07, "atoms'_Hirshfeld_moments_muB": [0.4, 0.6, 0.8, 0.4, 1.0, 0.7], "moment_of_the_cell_muB": 4.0, "highest_filled_and_lowest_empty_level_on_the_mesh_from_the_vacuum_eV": [-4.19, -3.75], "binding_within_the_cluster_lifted_off_and_frozen_eV": 15.73, "binding_of_that_frozen_cluster_to_the_slab_eV": 7.55, "distance_to_its_periodic_image_ang": 7.0, "atoms_from_its_middle_ang": ["Rh 0.92 0.43 -0.82", "Rh 2.00 -1.74 -0.18", "Rh -0.44 -1.69 -0.16", "Rh -0.51 2.39 -0.20", "Rh -1.94 0.32 -0.06", "Rh -0.02 0.30 1.41"], "nearest_slab_atoms_ang": ["O 3.08 -2.85 -1.48", "O -3.06 0.54 -1.76", "O -1.02 -2.95 -1.69", "O -0.86 3.97 -1.50", "O 1.10 0.57 -2.96", "La -1.02 -0.60 -2.74", "La 3.13 -0.62 -2.62", "La 1.08 2.93 -2.60", "La -2.83 2.84 -2.38", "La 1.06 -3.94 -2.37"]}}, "states_in_HSE06+D3(BJ)": {"flat": {"moment_of_the_cell_muB": 8.0, "highest_filled_and_lowest_empty_level_on_the_mesh_from_the_vacuum_eV": [-4.83, -3.64]}, "heaped": {"moment_of_the_cell_muB": 4.0, "highest_filled_and_lowest_empty_level_on_the_mesh_from_the_vacuum_eV": [-4.66, -3.17]}, "clean slab": {"band_edges_from_the_vacuum_on_a_3x3_mesh_through_Gamma_eV": [-6.39, -1.05]}, "D3's_part_of_heaped_less_flat_which_can_jump_with_coordination_eV": 0.11}, "lone_adatom": {"binding_against_the_free_atom_eV": {"r²SCAN+rVV10": 2.41, "PBEsol": 3.11, "rev-vdW-DF2": 2.67, "HSE06+D3(BJ)": 2.14}, "in_r²SCAN+rVV10": {"each_atom's_nearest_in_the_slab_ang": ["O 2.12, O 2.12"], "heights_over_the_clean_slab's_highest_atom_but_H_ang": [1.17], "largest_move_of_a_slab_atom_but_H_ang": 0.29, "bader_charge_e": 0.05, "atoms'_Hirshfeld_moments_muB": [0.9], "moment_of_the_cell_muB": 1.0, "highest_filled_and_lowest_empty_level_on_the_mesh_from_the_vacuum_eV": [-4.13, -2.49]}}, "free_atom's_unpaired_electrons": {"r²SCAN+rVV10": 3.0, "PBEsol": 3.0, "rev-vdW-DF2": 3.0, "HSE06+D3(BJ)": 3.0}, "bulk_metal_cohesive_energy_eV": {"r²SCAN+rVV10": 5.79, "PBEsol": 6.67, "rev-vdW-DF2": 6.11}, "clean_slab_in_r²SCAN+rVV10": {"band_edges_from_the_vacuum_on_a_3x3_mesh_through_Gamma_eV": [-5.77, -1.35]}, "other_runs": "Those of the lone adatom, the clean slab and the other references are in this pair's record of two atoms, and each smaller cluster's in its own.", "run_times": ["relaxations with a learned potential, and not DFT, 5 runs (96 atoms): 1 to 19 s each on one shared H100.", "search for a cluster's structures on the learned potential PET-MAD-S v1.6.0 (96 atoms): 774 s on 8 vCPUs (AMD EPYC).", "search for a cluster's structures on the learned potential PET-OMat-S v1.0.0 (96 atoms): 555 s on 8 vCPUs (AMD EPYC).", "r²SCAN+rVV10 points of a first look at a cluster, in the DFT code, 11 runs (96 atoms): 292 to 1,896 s each on 8 vCPUs (AMD EPYC, AMD EPYC 9755, Intel Xeon).", "r²SCAN+rVV10 points of a first look at a cluster (first steps chosen on PET-MAD-S v1.6.0, corrected to them), in the DFT code, 8 runs (96 atoms): 388 to 937 s each on 8 vCPUs (AMD EPYC 9755, Intel Xeon).", "r²SCAN+rVV10 points of a first look at a cluster (first steps chosen on PET-OMat-S v1.0.0, corrected to them), in the DFT code, 7 runs (96 atoms): 317 to 1,265 s each on 8 vCPUs (AMD EPYC, AMD EPYC 9755, Intel Xeon).", "r²SCAN+rVV10 points that relax a cluster, in the DFT code, 3 runs (96 atoms): 252 to 530 s each on 8 vCPUs (AMD EPYC 9755, Intel Xeon).", "r²SCAN+rVV10 points that relax a cluster (first steps chosen on PET-MAD-S v1.6.0, corrected to them), in the DFT code, 4 runs (96 atoms): 301 to 2,722 s each on 8 vCPUs (AMD EPYC, AMD EPYC 9755, Intel Xeon).", "r²SCAN+rVV10 points that relax a cluster (first steps chosen on PET-OMat-S v1.0.0, corrected to them), in the DFT code, 2 runs (96 atoms): 907 to 1,169 s each on 8 vCPUs (AMD EPYC 9755, Intel Xeon).", "r²SCAN+rVV10 points that relax a cluster, with the search for lower states, in the DFT code (96 atoms): 4,003 s on 16 vCPUs (AMD EPYC 9755).", "r²SCAN+rVV10 points that relax a cluster, with the search for lower states (first steps chosen on PET-MAD-S v1.6.0, corrected to them), in the DFT code, 2 runs (96 atoms): 1,559 to 3,469 s each on 16 vCPUs (AMD EPYC, Intel Xeon).", "r²SCAN+rVV10 points that relax a cluster, with the search for lower states (first steps chosen on PET-OMat-S v1.0.0, corrected to them), in the DFT code (96 atoms): 2,963 s on 16 vCPUs (AMD EPYC 9755).", "PBEsol points that relax a cluster, with the search for lower states, in the DFT code (96 atoms): 1,052 s on 16 vCPUs (AMD EPYC).", "rev-vdW-DF2 points that relax a cluster, with the search for lower states, in the DFT code (96 atoms): 2,088 s on 16 vCPUs (Intel Xeon).", "HSE06+D3(BJ) single point of a cluster on its slab, with the search for lower states, in the DFT code (96 atoms): 15,386 s on 32 vCPUs (Intel Xeon).", "r²SCAN+rVV10 single points of a cluster lifted off its slab, with the search for lower states, in the DFT code, 2 runs (6 atoms): 657 to 1,013 s each on 8 vCPUs (AMD EPYC, AMD EPYC 9755).", "PBEsol points that relax a cluster, with the search for lower states (first steps chosen on PET-MAD-S v1.6.0, corrected to them), in the DFT code (96 atoms): 1,292 s on 16 vCPUs (AMD EPYC).", "rev-vdW-DF2 points that relax a cluster, with the search for lower states (first steps chosen on PET-MAD-S v1.6.0, corrected to them), in the DFT code (96 atoms): 1,423 s on 16 vCPUs (AMD EPYC).", "HSE06+D3(BJ) single point of a cluster on its slab, with the search for lower states, in the DFT code (96 atoms): 470 s on one H100."]}